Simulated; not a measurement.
{"property": "segregation of a dopant, solute or vacancy to a planar fault", "host": "Ru", "host_structure": "hcp", "fault": "top of the slip by 1/3[1 -1 0 0] on (0 0 0 1)", "guest": "Pb on a site of Ru", "series": ["Guests on sites of Ru at the top of the slip by 1/3[1 -1 0 0] on (0 0 0 1) in hcp Ru"], "definition": "A segregation energy is that of the cell with the guest at a site, less that with it at the reference, 9.7 Å from the fault's middle. A negative one means that the fault binds the guest. The crystal has slipped by 0.56 of the vector, where its energy is highest, so a negative one lowers the barrier to slip.", "method": "r²SCAN, with plane waves and PAW, in a fixed periodic cell of 120 sites, in which the faults lie 21 Å apart and the guest 9.4 Å from its images. The learned potential PET-MAD, which knows no charge, relaxed 15 starts, with the guest or its neighbours pushed off each site. r²SCAN relaxed every atom, from each ideal site, keeping each start's symmetry, with each atomic plane's centre held sideways. The plane waves faded out smoothly about a cutoff of 450 eV, with Gaussian smearing of 0.2 eV, and energies are taken to zero width. It was relaxed on 4×4×1 k-points, and its energy is on 7×7×2. The DFT code's search for lower electronic states ran on each final structure, on the coarser mesh, and included magnetic ones. PBEsol and RPBE repeated the main sites as single points on r²SCAN's structures, at 360 and 360 eV. The structures were scaled by 0.996 for PBEsol and 1.011 for RPBE, which brings the pure host to that functional's own volume. There is no spin–orbit coupling, and no vibration or temperature. Neighbours are listed out to 3.22 Å, or to 1.22 times the nearest one's distance if that is more.", "known_errors": "These segregation energies haven't been checked against measurements. Wider or longer cells, or denser k-meshes, moved the energies of ten substitutional solutes in nonmagnetic elemental metals by 0.005 eV (5%) on average, and at most by 0.02. Larger cells weren't tried in compounds. A search with three times the starts and no symmetry changed one of 13 cases drawn at random, none of them an interstitial, by over 0.01 eV. That was Ni in TiN, by 0.06, which can leave its site in several directions. A metal's expansion is an estimate, corrected by the finer mesh's stress and a guessed stiffness, and can differ by 0.05 Å from its relaxed structure's.", "doubts": ["Some of these results are doubtful; see the notes after them."], "segregation_energy_on_the_site_nearest_the_fault's_middle_eV": {"r2SCAN": -1.021, "PBEsol": -0.999, "RPBE": -0.957}, "agreement": "The methods agree on the sign. They span 0.064, or 6% of their mean size.", "sites": [{"height_ang": -1.15, "segregation_energy_eV": {"r2SCAN": -1.021, "PBEsol": -0.999, "RPBE": -0.957}, "r2SCAN": {"without_the_guest": {"neighbours_ang": "3 Ru at 2.618, 2 Ru at 2.673, 6 Ru at 2.704, 1 Ru at 3.219", "bader_charge_e": -0.02}, "neighbours_ang": "2 Ru at 2.715, 2 Ru at 2.766, 1 Ru at 2.785, 4 Ru at 2.817, 2 Ru at 2.821, 1 Ru at 3.202, 1 Ru at 3.272", "move_off_the_site_ang": 0.09, "bader_charge_e": 0.3, "segregation_on_the_coarser_mesh_eV": -0.973}}, {"height_ang": -3.25, "segregation_energy_eV": {"r2SCAN": -0.007, "PBEsol": 0.016, "RPBE": -0.008}, "r2SCAN": {"without_the_guest": {"neighbours_ang": "3 Ru at 2.618, 3 Ru at 2.633, 6 Ru at 2.704", "bader_charge_e": 0.02}, "neighbours_ang": "2 Ru at 2.744, 2 Ru at 2.756, 2 Ru at 2.768, 2 Ru at 2.780, 1 Ru at 2.796, 1 Ru at 2.806, 2 Ru at 2.813", "move_off_the_site_ang": 0.12, "bader_charge_e": 0.34, "segregation_on_the_coarser_mesh_eV": 0.0}}, {"height_ang": -5.37, "segregation_energy_eV": {"r2SCAN": 0.051}, "r2SCAN": {"without_the_guest": {"neighbours_ang": "3 Ru at 2.633, 3 Ru at 2.654, 6 Ru at 2.704", "bader_charge_e": 0.0}, "neighbours_ang": "3 Ru at 2.740, 1 Ru at 2.745, 2 Ru at 2.751, 4 Ru at 2.778, 2 Ru at 2.782", "move_off_the_site_ang": 0.03, "bader_charge_e": 0.33, "segregation_on_the_coarser_mesh_eV": 0.083}}, {"height_ang": -7.52, "segregation_energy_eV": {"r2SCAN": -0.125}, "r2SCAN": {"without_the_guest": {"neighbours_ang": "3 Ru at 2.643, 3 Ru at 2.654, 6 Ru at 2.704", "bader_charge_e": -0.01}, "neighbours_ang": "5 Ru at 2.748, 1 Ru at 2.752, 6 Ru at 2.783", "move_off_the_site_ang": 0.01, "bader_charge_e": 0.32, "segregation_on_the_coarser_mesh_eV": -0.105}}, {"height_ang": 9.65, "role": "the reference", "stands_at_eV": 0.0, "r2SCAN": {"without_the_guest": {"neighbours_ang": "3 Ru at 2.636, 3 Ru at 2.643, 6 Ru at 2.704", "bader_charge_e": 0.0}, "neighbours_ang": "4 Ru at 2.744, 2 Ru at 2.748, 6 Ru at 2.776", "move_off_the_site_ang": 0.01, "bader_charge_e": 0.34}}], "change_in_the_fault's_energy_for_each_percent_of_those_sites_mJ_per_m2": {"about": "It's an estimate for dilute guests spread at random, with no segregation. One part sums the energies on the 6 atomic planes of Ru nearest the fault, and is uncertain by about 19.0, from the reference alone. The other is from the fault's own stress, as each per cent changes the lattice by +0.199%, taken as alike along all axes.", "r2SCAN": -47.6, "its_parts": {"from_the_sites": -49.4, "from_the_lattice": 1.8}}, "relaxation_volume_at_the_reference_from_the_cell's_pressure_r2SCAN_ang3": 8.1, "clean_fault_r2SCAN": {"energy_mJ_per_m2": 1026, "expansion_along_the_normal_ang": 0.11, "volume_for_each_site_ang3": 13.57}, "perfect_crystal_r2SCAN": {"space_group": "P6_3/mmc (194)", "unstrained_cell_to_which_the_indices_refer": {"a_ang": 2.704, "b_ang": 2.704, "c_ang": 4.263, "alpha": 90.0, "beta": 90.0, "gamma": 120.0}, "bulk_modulus_at_fixed_shape_and_sites_GPa": 338}, "structures_r2SCAN": {"about": "The atoms are those nearest the guest, in Å from it, with z along the fault's normal.", "cell_ang": [[8.113, -4.684, 0.0], [0.0, 9.368, 0.0], [0.0, 0.874, 21.427]], "at_a_height_of_-1.15_ang": ["Pb 0.000 0.000 0.000", "Ru -1.419 0.092 2.312", "Ru 1.419 0.092 2.312", "Ru -1.378 -0.809 -2.258", "Ru 1.378 -0.809 -2.258", "Ru 0.000 1.604 -2.276", "Ru 1.409 2.437 -0.049", "Ru -1.409 2.437 -0.049", "Ru 2.817 -0.016 -0.084", "Ru -2.817 -0.016 -0.084", "Ru -1.393 -2.452 -0.052", "Ru 1.393 -2.452 -0.052", "Ru 0.000 -2.269 2.259", "Ru 0.000 2.405 2.219", "Ru 2.685 1.548 -2.182", "Ru -2.685 1.548 -2.182", "Ru 0.000 -3.121 -2.206", "Ru -2.707 -2.247 2.236", "Ru 2.707 -2.247 2.236", "Ru 2.721 2.417 2.234", "Ru -2.721 2.417 2.234", "Ru 0.000 -0.005 -4.321", "Ru 0.000 0.871 4.339", "Ru 4.049 0.092 2.233", "Ru -4.049 0.092 2.233", "Ru -1.355 3.895 -2.218", "Ru 4.053 -0.793 -2.213", "Ru -4.053 -0.793 -2.213", "Ru 4.055 -2.356 -0.094", "Ru 0.000 -4.689 -0.137"], "at_the_reference": ["Pb 0.000 0.000 0.000", "Ru 0.000 -1.613 -2.218", "Ru 1.397 0.805 -2.221", "Ru -1.397 0.805 -2.221", "Ru 0.000 -1.606 2.229", "Ru 1.391 0.802 2.229", "Ru -1.391 0.802 2.229", "Ru 1.381 2.407 0.010", "Ru -1.381 2.407 0.010", "Ru 2.777 -0.009 0.011", "Ru -1.395 -2.402 0.013", "Ru 1.395 -2.402 0.013", "Ru -2.777 -0.009 0.011", "Ru -2.704 -1.561 -2.128", "Ru 2.704 -1.561 -2.128", "Ru 0.000 3.123 -2.129", "Ru -2.703 -1.560 2.144", "Ru 2.703 -1.560 2.144", "Ru 0.000 3.121 2.142", "Ru 0.000 -0.003 -4.271", "Ru 0.000 -0.001 4.274", "Ru -2.709 3.124 -2.136", "Ru -1.352 -3.909 -2.138", "Ru 1.352 -3.909 -2.138", "Ru 2.709 3.126 2.152", "Ru -2.709 3.126 2.152", "Ru 1.353 -3.911 2.154", "Ru 4.055 2.339 0.013", "Ru 0.000 -4.681 0.014", "Ru -4.055 2.339 0.013"]}, "notes_on_the_results": {"doubts": ["The two farthest sites differ by 0.125 eV, or 12% of the largest energy near the fault, so the reference is that uncertain."]}, "run_times": ["r²SCAN relaxation of the perfect crystal, in the DFT code (2 atoms): 19 s on 8 vCPUs (AMD EPYC).", "r²SCAN single points of the perfect crystal, in the DFT code (10 atoms): 38 s on 8 vCPUs (AMD EPYC).", "r²SCAN relaxations and single points along a slip, in the DFT code, 2 runs (10 atoms): 110 to 1,107 s each on 16 vCPUs (AMD EPYC).", "a search of a guest's sites and forms on the learned potential PET-MAD (120 atoms): 56 s on 16 vCPUs (AMD EPYC).", "r²SCAN runs of the wide cell without a guest, in the DFT code, 2 runs (120 atoms): 164 to 1,197 s each on 16 vCPUs (AMD EPYC, Intel Xeon).", "r²SCAN relaxation and single point of a guest at one site, in the DFT code, 5 runs (120 atoms): 2,193 to 3,441 s each on 16 vCPUs (AMD EPYC).", "PBEsol search for the perfect crystal's volume, in the DFT code (2 atoms): 7 s on 8 vCPUs (AMD EPYC).", "PBEsol single points on r²SCAN's structures, in the DFT code, 3 runs (120 atoms): 860 to 928 s each on 16 vCPUs (AMD EPYC).", "RPBE search for the perfect crystal's volume, in the DFT code (2 atoms): 9 s on 8 vCPUs (AMD EPYC).", "RPBE single points on r²SCAN's structures, in the DFT code, 3 runs (120 atoms): 762 to 877 s each on 16 vCPUs (AMD EPYC)."]}